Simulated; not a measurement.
{"what": "the Zr 3d XPS line, atom by atom", "series": ["the Zr 3d line in this stack, by the atom's bonds and depth, with typical atoms of the commonest and the most unlike bondings", "the core lines of amorphous HfO₂ on amorphous SiO₂ and of stacks of the same bonding, by the share of Zr among Hf and Zr"], "stack": "amorphous Hf₀.₅Zr₀.₅O₂ on amorphous SiO₂", "model": "The clean cell has 225 atoms and is 11.0 × 11.0 Å in the plane. It repeats 12 Å of amorphous Hf₀.₅Zr₀.₅O₂ and 12 Å of amorphous SiO₂, with no vacuum. The periodic stack has 12 Å of amorphous Hf₀.₅Zr₀.₅O₂ and 12 Å of amorphous SiO₂, with two abrupt interfaces and no hydrogen. Both glasses were melted and quenched together, with walls to keep their cations from mixing, on the learned potential NEP89, and then annealed on the learned potential PET-MAD, while a restraint kept the layers from polarising along the normal. This one was chosen from 12 that r²SCAN relaxed, by their energies, gaps, built-in fields and odd coordinations. It was made with Hf, of which Zr then replaced half. r²SCAN aged it by keeping whichever of 483 local disturbances lowered it, and relaxed its atoms and its period at a fixed area. It is one model of many possible local structures.", "method": "XPS binding energies by ΔSCF in VASP 6.6.1, with plane waves to 420 eV and PAW potentials, in the screened hybrid HSE06, the meta-GGA r²SCAN and the GGA PBEsol, each self-consistent. A binding energy is the total energy with one core electron taken from one atom, less the ground state's, with the atoms held. The valence electrons relax about the hole. The hole is spherical and has no spin, and the other core electrons are frozen, so there are no multiplets, spin–orbit splittings, satellites or widths. The structures were relaxed beforehand in our DFT code's HSE06. The runs have the one k-point (¼, ¼, ¼). The electron leaves the cell, and the hole's periodic images are removed by this study's own solution of Komsa and Pasquarello's model, with the layers' calculated optical permittivities. That leaves a lone hole at its nearest interface, with the thick layer on each side going on for ever, and with any layer of under 8.5 Å between them as it is. No layer has free carriers. The PAW files are Hf_sv_GW, O, Si_GW and Zr_sv. VASP's warning from BRMIX comes once, as a charged cell's run starts from neutral atoms' densities, and is harmless there. Where mixing didn't settle, a run went on by direct minimisation, and any error from FEXCP is that first try's.", "known_errors": "Against measurements, this study's HSE06 values (r²SCAN's at metals) were off on average by 0.32 eV (28.4%) in 55 shifts of atoms at interfaces or defects (with the right sign in 50 of the 51 of 0.3 eV or more), 0.33 eV (12.1%) in 16 shifts between layers (with the right sign in 16 of the 16 of 0.3 eV or more) and 0.42 eV (42% of a typical shift of 1 eV) in 38 lines counted from another element's or from a metal's Fermi level. Our marks are 25% with nine right signs in ten for each of the first two groups, and 0.5 eV for the third. By those, the first misses. Without GeO₂'s values, whose miss led us to change Ge's PAW file, the first group was 0.29 eV (26.6%) off, and the first misses. 49 more measured values have no calculated one. A measured peak's assignment to a bonding is itself often inferred, and some were measured on another shell, as Ga's and Ge's 3d. As a test of the frozen core, HSE06's shifts between gas molecules were set against all-electron ΔSCF in PySCF: Zr 3d was, in one shift, 0.09 eV (4%) too large. In r²SCAN, a cell of twice the area moved six shifts in three clean stacks by up to 0.04 eV (4% of a shift of 1 eV), and a 4 × 4 mesh of k-points by up to 0.01. A shift between two layers includes this model's interface dipole. Its error can only be judged from the band offsets, which have the functional's own error too.", "conventions": "A shift is positive where the binding energy is higher, and counts from a layer's mean line in the clean stack: Zr 3d from that of the amorphous Hf₀.₅Zr₀.₅O₂. A mean line is that of the layer's regular inner atoms, with their mean initial state and the mean screening of up to three of them. A shift's initial-state part is that of the core's Kohn–Sham level in the ground state, and its final-state part is the rest, which comes from how the hole is screened. Each binding energy is calculated as a difference from the same line in a gas. A shift uses no measured value. The valence edge of amorphous Hf₀.₅Zr₀.₅O₂ is its bulk's, at the layer's middle in the clean stack, in each functional's own bands, and a crystal's includes spin–orbit coupling. Its distance from this cell's last filled level is our DFT code's, with r²SCAN's for PBEsol. A measurement from the Fermi level is higher by that level's height over the edge. An IAO charge is an atom's charge in our DFT code's intrinsic atomic orbitals, in HSE06, without the hole. Atoms keep their numbers in the clean stack. A depth counts from the plane that divides two layers, which an interface's own atoms can lie on either side of. Interface 1 is amorphous Hf₀.₅Zr₀.₅O₂ under amorphous SiO₂. Interface 2 is amorphous Hf₀.₅Zr₀.₅O₂ over amorphous SiO₂.", "mean_lines": [{"line": "Zr 3d", "layer": "amorphous Hf₀.₅Zr₀.₅O₂", "inner_atoms": 13, "of_which_a_hole_counts_in_the_mean": 3, "shift_eV": "the zero", "Zr 3d binding energy from the valence edge of amorphous Hf₀.₅Zr₀.₅O₂, less that of gaseous ZrF₄ from the vacuum, eV": {"HSE06": -11.94, "r²SCAN": -11.13, "PBEsol": -10.84}, "standard_deviation_of_their_initial_state_shifts_in_PBEsol_eV": 0.23, "slope_of_the_layer's_initial_state_shifts_along_z_in_PBEsol_eV_per_nm": -0.23, "part of the line that is screening by the other layers, in the continuum model, eV": 0.05}], "atoms_with_a_hole": [{"atom": "Zr9", "place": "6.0 Å into the amorphous Hf₀.₅Zr₀.₅O₂ from interface 1", "bonds_angstrom": {"O160": 2.02, "O163": 2.044, "O56": 2.047, "O184": 2.076, "O113": 2.137, "O204": 2.528}, "iao_charge": 1.63, "Zr 3d shift, eV": {"HSE06": 0.27, "r²SCAN": 0.24, "PBEsol": 0.23}, "parts_of_PBEsol's_shift_eV": {"initial_state": 0.27, "final_state": -0.04}}, {"atom": "Zr17", "place": "5.7 Å into the amorphous Hf₀.₅Zr₀.₅O₂ from interface 1", "bonds_angstrom": {"O194": 1.989, "O219": 2.008, "O220": 2.029, "O56": 2.082, "O211": 2.121, "O78": 2.577}, "iao_charge": 1.6, "Zr 3d shift, eV": {"HSE06": -0.04, "r²SCAN": -0.05, "PBEsol": -0.05}, "parts_of_PBEsol's_shift_eV": {"initial_state": -0.07, "final_state": 0.02}}, {"atom": "Zr19", "place": "1.3 Å into the amorphous Hf₀.₅Zr₀.₅O₂ from interface 1", "bonds_angstrom": {"O209": 1.945, "O71": 2.044, "O43": 2.082, "O47": 2.115, "O100": 2.122, "O198": 2.224}, "iao_charge": 1.6, "Zr 3d shift, eV": {"HSE06": -0.14, "r²SCAN": -0.13, "PBEsol": -0.14}, "parts_of_PBEsol's_shift_eV": {"initial_state": -0.36, "final_state": 0.22}}, {"atom": "Zr21", "place": "0.3 Å into the amorphous Hf₀.₅Zr₀.₅O₂ from interface 2", "bonds_angstrom": {"O170": 2.039, "O115": 2.059, "O187": 2.103, "O85": 2.11, "O102": 2.227, "O208": 2.285, "O62": 2.358}, "iao_charge": 1.69, "Zr 3d shift, eV": {"HSE06": 0.85, "r²SCAN": 0.82, "PBEsol": 0.77}, "parts_of_PBEsol's_shift_eV": {"initial_state": 0.63, "final_state": 0.14}}, {"atom": "Zr31", "place": "2.1 Å into the amorphous Hf₀.₅Zr₀.₅O₂ from interface 2", "bonds_angstrom": {"O105": 2.05, "O115": 2.116, "O187": 2.152, "O223": 2.183, "O103": 2.184, "O89": 2.269, "O203": 2.39, "O85": 2.481}, "iao_charge": 1.62, "Zr 3d shift, eV": {"HSE06": 0.38, "r²SCAN": 0.38, "PBEsol": 0.35}, "parts_of_PBEsol's_shift_eV": {"initial_state": 0.37, "final_state": -0.02}}, {"atom": "Zr39", "place": "3.7 Å into the amorphous Hf₀.₅Zr₀.₅O₂ from interface 2", "bonds_angstrom": {"O65": 2.035, "O101": 2.037, "O203": 2.053, "O112": 2.113, "O82": 2.233, "O84": 2.366, "O105": 2.794}, "iao_charge": 1.65, "Zr 3d shift, eV": {"HSE06": 0.4, "r²SCAN": 0.38, "PBEsol": 0.36}, "parts_of_PBEsol's_shift_eV": {"initial_state": 0.36, "final_state": 0.0}}, {"atom": "Zr37", "place": "4.9 Å into the amorphous Hf₀.₅Zr₀.₅O₂ from interface 2", "bonds_angstrom": {"O189": 2.026, "O218": 2.028, "O73": 2.03, "O181": 2.096, "O202": 2.184, "O63": 2.221, "O184": 2.803}, "iao_charge": 1.59, "Zr 3d shift, eV": {"HSE06": -0.26, "r²SCAN": -0.24, "PBEsol": -0.21}, "parts_of_PBEsol's_shift_eV": {"initial_state": -0.23, "final_state": 0.02}}], "agreement_of_the_functionals_on_those_shifts": {"margin": 0.1, "all methods": {"on_each_atom's_sign": {"agree": 6, "disagree": 0, "too_close_to_tell": 1}, "on_each_pair's_order": {"agree": 18, "disagree": 0, "too_close_to_tell": 3}}, "r²SCAN against HSE06": {"on_each_atom's_sign": {"agree": 6, "disagree": 0, "too_close_to_tell": 1}, "on_each_pair's_order": {"agree": 19, "disagree": 0, "too_close_to_tell": 2}, "mean_difference": -0.00857, "mean_absolute_difference_as_percent_of_the_mean_size": 5.1, "mean_absolute_difference_in_changes_between_atoms_as_percent_of_their_mean_size": 5.2}, "PBEsol against HSE06": {"on_each_atom's_sign": {"agree": 6, "disagree": 0, "too_close_to_tell": 1}, "on_each_pair's_order": {"agree": 18, "disagree": 0, "too_close_to_tell": 3}, "mean_difference": -0.0214, "mean_absolute_difference_as_percent_of_the_mean_size": 10.7, "mean_absolute_difference_in_changes_between_atoms_as_percent_of_their_mean_size": 10.4}}, "PBEsol's initial-state shifts of all the Zr atoms, with no hole": [{"layer": "amorphous Hf₀.₅Zr₀.₅O₂", "bonded_to": "six O", "atoms": 10, "mean_eV": 0.03, "range_eV": [-0.36, 0.63]}, {"layer": "amorphous Hf₀.₅Zr₀.₅O₂", "bonded_to": "seven O", "atoms": 8, "mean_eV": 0.07, "range_eV": [-0.35, 0.63]}, {"layer": "amorphous Hf₀.₅Zr₀.₅O₂", "bonded_to": "eight O", "atoms": 2, "mean_eV": 0.5, "range_eV": [0.37, 0.64]}], "median minutes for one hole on 32 CPUs, with each functional starting from the last one's orbitals": {"PBEsol": 4.7, "r²SCAN": 5.1, "HSE06": 26.1}, "run_times": ["single points of the ground state in VASP, in PBEsol, then r²SCAN, then HSE06 (225 atoms): 3,422 s on 32 vCPUs (AMD EPYC).", "single points with a core hole in VASP, in PBEsol, then r²SCAN, then HSE06, 7 runs (225 atoms): 1,422 to 2,773 s each on 32 vCPUs (AMD EPYC, Intel Xeon)."]}